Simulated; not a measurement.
{"formula": "V3WS6", "space_group": "P6_322", "property": "magnetic ordering temperature, exchange couplings and magnons", "method": {"name": "r²SCAN linear response, with a classical Monte Carlo", "program": "The DFT code and UppASD 6.0.2"}, "notes": ["These values belong to the calculated collinear order, which may well not be the real one, and another order would have others.", "The spins are turned slightly, with all the electrons free to relax, and the energy is mapped on E = −Σ J e·e over pairs of unit vectors, so a positive J favours parallel spins.", "The model leaves out anisotropy, which can hold a collinear order against a small gain.", "The Curie–Weiss temperature is much rougher than an ordering temperature, and can have the wrong sign where couplings compete.", "A coupling's neighbours are the number of such pairs that an atom of its first site has, on average.", "An element's sites are numbered as they come in the structure.", "The values leave out spin–orbit coupling.", "The remaining notes are on the crystal's structure and ground state.", "The ground state's band edges weren't searched for again with spin–orbit coupling, so its gap with that may be too wide. The ground state's two gaps alone don't show whether spin–orbit coupling has inverted the bands.", "r²SCAN can choose the wrong magnetic order, or give one to a crystal that really has none."], "caution": "Some of these results are doubtful; see the notes after them.", "structure": {"cell": {"a": 5.583, "c": 11.985}, "sites": [["W", "2c", "1/3", "2/3", 0.25], ["V", "2a", 0, 0, 0], ["V", "4f", "1/3", "2/3", 0.5026], ["S", "12i", 0.0026, 0.3353, 0.1224]], "relaxed_in": "r²SCAN", "starting_structure": "a guess, made by putting other elements into a known structure and scaling its cell"}, "values": {"neel_temperature_K": null, "mean_field_temperature_K": null, "curie_weiss_temperature_K": -321, "model_keeps_the_order": false, "magnon_bandwidth_meV": null, "mean_spins_with_what_they_induce_μB": {"W": 0.74, "V1": 0.59, "V2": 0.34}, "chief_couplings": [{"pair": "W–V2", "distance_Å": 3.03, "neighbours": 2, "spins": "opposed", "J_meV": 1.7}, {"pair": "W–V2", "distance_Å": 4.38, "neighbours": 2, "spins": "parallel", "J_meV": 5.9}, {"pair": "W–V2", "distance_Å": 4.38, "neighbours": 2, "spins": "opposed", "J_meV": -2.1}, {"pair": "W–V2", "distance_Å": 4.38, "neighbours": 2, "spins": "parallel", "J_meV": 0.3}, {"pair": "V1–V2", "distance_Å": 3.22, "neighbours": 6, "spins": "67% opposed", "J_meV": -25.1}, {"pair": "V1–V2", "distance_Å": 6.45, "neighbours": 2, "spins": "parallel", "J_meV": -4.2}, {"pair": "V1–V2", "distance_Å": 6.45, "neighbours": 4, "spins": "parallel", "J_meV": -3.0}, {"pair": "V2–V2", "distance_Å": 3.22, "neighbours": 3, "spins": "67% opposed", "J_meV": -14.6}, {"pair": "V2–V2", "distance_Å": 5.58, "neighbours": 6, "spins": "67% opposed", "J_meV": -3.5}, {"pair": "W–V1", "distance_Å": 4.4, "neighbours": 2, "spins": "parallel", "J_meV": 9.6}, {"pair": "W–V1", "distance_Å": 4.4, "neighbours": 2, "spins": "opposed", "J_meV": -2.3}, {"pair": "W–V1", "distance_Å": 4.4, "neighbours": 2, "spins": "parallel", "J_meV": 1.3}, {"pair": "V1–V1", "distance_Å": 5.58, "neighbours": 4, "spins": "opposed", "J_meV": -11.9}, {"pair": "V1–V1", "distance_Å": 5.58, "neighbours": 2, "spins": "parallel", "J_meV": -8.4}]}, "ground_state": {"method": "r²SCAN", "program": "dft", "energy_above_hull_meV_per_atom": 234, "magnetic_order": "antiferromagnetic"}, "notes_on_the_results": {"notes": ["In this calculation it is an insulator, with a gap of 0.13 eV. That is judged on a k-mesh, between whose points so narrow a gap may close.", "All of one atom's couplings add up to: W +34.4, V1 +86.5, V2 +40.6 meV. In such a sum each counts as positive where it favours this order. The model fades them out between 7 and 14 Å, and each sum is of the faded ones, though the chief couplings are given whole. Pairs that the crystal's symmetry relates have different couplings in this order, which no Heisenberg model on a rigid lattice would give. One cause may be that the order strains the cell, so that the pairs' lengths differ from those listed by up to 0.02 Å. The couplings are therefore averaged for all but the magnons, and then add up to: W +3.35, V1 +65.0, V2 +38.4 meV. In the model, parallel spins lie 84 meV per spin above this order, with the structure held.", "Cooled in UppASD, the model ends in a spiral or canted state, 2.3 meV per spin below this order. That gain is 11.4% of the cooled state's energy. In that state the V1–V2 pairs at 3.22 Å that are parallel in this order have a mean cosine of −0.82, and the V1–V1 pairs at 5.58 Å that are opposed in this order have a mean cosine of +1.00.", "In a classical Monte Carlo (UppASD) the cooled state orders at 84 K, against 235 K in mean field. Since that state isn't the collinear order that was calculated, neither of its temperatures is given as a value. Couplings from small turns may not hold so far from the calculated order, so they suggest only that turning some spins would lower it.", "The response is on a k-mesh of 54 points, with a smearing of 0.05 eV. The DFT code warned that this smearing is too wide for a gap on that mesh, so the couplings may be far from those at 0 K.", "With the same couplings, quantum spins that all had one S would have mean-field and Curie–Weiss temperatures (S + 1)/S times as large as these classical ones. But the model's moments differ in size, and if the real spins do too, no such factor holds.", "The remaining notes are on the crystal's structure and ground state.", "In its magnetic order, a distortion strains the crystal by up to 0.2% and shifts atoms by up to 0.01 Å, which is averaged out in the structure that is given.", "Calculated moments can open a gap as narrow as this crystal's in one that is really a metal, as r²SCAN's do in TaSe₂, though a real gap may also be wider."]}, "run_times": {"this_property": ["r²SCAN single point (40 atoms, 45 k-points, spin-polarised, light settings): 32 s on 16 vCPUs (Intel Xeon).", "r²SCAN single point with exchange couplings (40 atoms, 54 k-points, spin-polarised): 31 min on 60 vCPUs (Intel Xeon).", "UppASD, classical Heisenberg Monte Carlo temperature scan with the model's ground state and spin waves (16 spins and 2,168 couplings per cell, supercells of some thousands of spins): 8.8 min on 2 vCPUs (AMD EPYC).", "Together these used 31 vCPU-hours."]}}